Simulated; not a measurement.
{"reaction": "RhCl(CO)2 + CH3CH2OH → Rh(CH3CH2O)(CO)2 + HCl", "what": "Protolysis in the gas: the CH3CH2O of CH3CH2OH takes the place of Cl on Rh, and that leaves with its H.", "about": "One reaction of two uncharged molecules in the gas. The first is a precursor for atomic layer or chemical vapour deposition, a fragment of one or the product of its earlier exchanges, and the other a co-reactant, etchant, by-product or radical that it may meet. Such reactions run where doses overlap, and are only analogues of those on a surface. The reaction was listed by rule, so the same pair may react faster in another way, and its molecules may never have been made. Each is taken as a monomer, though some, such as BH3 and many of Al's, dimerise. Formulas show which atoms are joined, and no multiple bonds.", "method": {"program": "PySCF 2.15.1, in Gaussian basis sets with density fitting. Elements beyond Kr have scalar-relativistic core potentials, and lighter ones no relativity.", "search": "The learned potential OrbMol-v2 searched each molecule's shapes, conformers and spins. It sought the path from random guesses with the bonds half made, and by drawing the free molecules together, and followed each saddle down on both sides. Isomers of one complex are taken to interconvert freely.", "structures": "The lowest few forms of each molecule and the lowest path's saddles were relaxed in ωB97X-D3(BJ), in def2-TZVP with def2-SVP on C and H. So were that path's intermediates, and the reactants' complex and the deepest one where the potential binds them by over 34 kJ/mol, in one whole spin. That functional also gave the harmonic vibrations (by finite differences), the dipoles, the Mayer bond orders and the Hirshfeld charges, whose free atoms are spherical, spin-restricted Hartree–Fock ones.", "energies": "Single points on those structures in def2-TZVPD, with no counterpoise correction. ωB97M-V is the main method, and each molecule has the spin that is lowest in it. Open shells are unrestricted, and so is a singlet saddle, pair's complex or molecule with a partly filled d shell, where ωB97X-D3(BJ) finds that lower. Those states were tested for stability only in that functional, from which the others start. The d⁰ molecules of Cr, Ru and Os were tested too, unless a doubt says otherwise, but are taken as open shells only where all four functionals prefer that by 8 kJ/mol or more, since exact exchange favours it. Other singlet molecules are restricted and untested. r²SCAN has no exact exchange, and usually puts barriers too low. Spin–orbit coupling is left out, but for the levels of free O, OH and halogen atoms, which are from separate first-order PBE0 runs in our DFT code.", "CCSD(T)": "On restricted Hartree–Fock orbitals with a frozen core, in def2-TZVPP, plus MP2's change on going to def2-QZVPP. It isn't extrapolated to a complete basis. Transition metals' outer s and p shells, and the d shells of Ga to Br and In to I, are correlated in these valence bases with no counterpoise correction, which overbinds their saddles and complexes (by up to 26 kJ/mol, or 39%, in a few tests in MP2).", "thermal_terms": "Ideal gases at 1 bar, of rigid rotors with unscaled harmonic vibrations, each in one conformer. The entropy of modes under about 100 cm⁻¹ is damped by Grimme's formula. All the methods share these terms.", "rates": "Transition-state theory from the free reactants over each saddle, with Eckart's tunnelling. That is in series with their meeting, as hard spheres 5 Å across, and with the products' parting, by detailed balance with such a meeting (or for a single product, with its falling apart at kT/h). They're forward rates, in the limit of high pressure, with any complex in a steady state. An error of 10 kJ/mol changes one eightfold at 300 °C. The shared entropies' error can be tenfold too, and isn't in the spread."}, "known_errors": ["Against measurements on small molecules, ωB97M-V missed three of our five marks. Its reaction enthalpies are off by 7 kJ/mol on average (8%) in 27 cases with no transition metal, which passed, and by 20 (24%) in 14 with one, which missed. Its 16 rates of abstraction are off threefold on average, which passed. Its 12 other rates are off twentyfold, and their changes between like cases by 106%, which missed. The worst are its only two of transition metals: Ti(NMe2)4 with NH3 is ten million times too slow, for no known reason, and Fe(CO)4 with H2, which changes spin, 20,000 times too fast. Its 20 activation energies are off by 7 kJ/mol (42%), which missed. In that order CCSD(T), which lacks that Ti case, is off by 6%, 16%, elevenfold, eightfold and 21%. Four more cases have no calculated rate. Nearly all the rates are of silanes and germanes, and none is of Mo, W, Ru, Rh or Ir, nor of an exchange between centres, a silylation, an addition to an oxo or a transfer of O.", "In 47 random cases with a rate, most of them small, a separate search from other random starts gave one over ten times higher in 1 (2%), by 300,000 times, and over ten times lower in 2.", "DFT refines only the potential's lowest saddle for a stage, unless that fails. "], "molecules": {"RhCl(CO)2": {"spin": "singlet", "reacting_bonds": ["Rh–Cl 2.24 Å, order 0.84"], "charges_e": ["Rh +0.27"], "dipole_D": 3.4, "symmetry_number": 1}, "CH3CH2OH": {"spin": "singlet", "reacting_bonds": ["H–O 0.96 Å, order 0.98"], "dipole_D": 1.66, "symmetry_number": 1}, "Rh(CH3CH2O)(CO)2": {"spin": "singlet", "reacting_bonds": ["Rh–O 1.98 Å, order 0.58"], "charges_e": ["Rh +0.21"], "dipole_D": 2.23, "symmetry_number": 1}, "HCl": {"spin": "singlet", "reacting_bonds": ["H–Cl 1.28 Å, order 0.99"], "dipole_D": 1.26, "symmetry_number": 1}}, "reaction_enthalpy_at_298_K_kJ_mol": {"ωB97M-V": 51.8, "PW6B95-D3(BJ)": 51.8, "PBE0-D3(BJ)": 51.9, "r²SCAN-D4": 40.1, "CCSD(T)": 42.3, "range": "11.8 kJ/mol, 25% of their mean size", "signs": "agree"}, "of_which_zero_point_kJ_mol": -14.7, "reaction_entropy_at_298_K_J_mol_K": -34.3, "ωB97M-V_reaction_free_energy_at_1_bar_kJ_mol": {"100 °C": 64.8, "200 °C": 68.4, "300 °C": 71.9, "400 °C": 75.3}, "paths": [{"whole_spin": "singlet", "tries": 264, "path": "The lowest found. A lower one may exist.", "stages": [{"saddle_between": "the reactants' complex and the products' complex, by descents in DFT", "imaginary_mode_cm-1": "441i", "enthalpy_over_the_free_reactants_at_298_K_kJ_mol": {"ωB97M-V": 29.8, "PW6B95-D3(BJ)": 34.7, "PBE0-D3(BJ)": 26.4, "r²SCAN-D4": 13.5, "CCSD(T)": 26.4, "range": "21.2 kJ/mol, 81% of their mean size", "signs": "agree"}, "of_which_zero_point_kJ_mol": -11.2, "entropy_at_298_K_J_mol_K": -180.6, "parting": ["Rh–Cl 3.07 Å, order 0.22", "H–O 1.23 Å, order 0.40"], "forming": ["Rh–O 2.05 Å, order 0.42", "H–Cl 1.53 Å, order 0.57"], "other_bonds_between_the_two": ["Rh–C 2.37 Å, order 0.19", "Rh–H 1.88 Å, order 0.22"], "charge_on_the_first_reactants_atoms_e": -0.07, "structure_Å": "Rh 0.00 0.00 0.00; C 1.25 -0.09 1.38; O 2.02 -0.18 2.22; C 0.17 1.86 -0.04; O 0.26 2.99 -0.09; Cl -2.43 -1.33 1.31; C -0.24 -1.91 -2.80; H -0.30 -3.00 -2.91; H 0.82 -1.62 -2.73; H -0.68 -1.43 -3.69; C -0.99 -1.50 -1.54; H -2.07 -1.73 -1.57; H -1.04 -0.31 -1.53; O -0.40 -1.97 -0.37; H -1.32 -1.93 0.45"}], "lowest_complexes_found": [{"what": "the reactants' complex", "enthalpy_over_the_free_reactants_at_298_K_kJ_mol": {"ωB97M-V": -123.8, "PW6B95-D3(BJ)": -116.8, "PBE0-D3(BJ)": -119.1, "r²SCAN-D4": -126.0, "range": "9.2 kJ/mol, 8% of their mean size", "signs": "agree"}, "entropy_at_298_K_J_mol_K": -172.7, "parting": ["Rh–Cl 2.32 Å, order 0.71", "H–O 0.98 Å, order 0.90"], "forming": ["Rh–O 2.14 Å, order 0.32", "H–Cl 2.32 Å, order 0.09"], "charge_on_the_first_reactants_atoms_e": -0.17}]}], "rates": {"°C": [100, 200, 300, 400], "log10_rate_constant_cm3_per_molecule_and_s": {"ωB97M-V": [-20.1, -19.1, -18.4, -17.9], "PW6B95-D3(BJ)": [-20.8, -19.6, -18.9, -18.3], "PBE0-D3(BJ)": [-19.7, -18.7, -18.1, -17.7], "r²SCAN-D4": [-17.9, -17.3, -16.9, -16.7], "CCSD(T)": [-19.6, -18.7, -18.1, -17.7], "range": [2.9, 2.3, 2.0, 1.6]}, "ωB97M-V_log10_chance_per_collision": [-10.7, -9.7, -9.1, -8.6], "ωB97M-V_limited_at_300_°C_by": "a saddle", "ωB97M-V_tunnelling_factor_at_the_highest_saddle": [1.0, 1.0, 1.0, 1.0]}, "run_times": ["search over shapes, conformers and spins, with the learned potential OrbMol-v2, 4 runs (2 to 13 atoms): 10 to 52 s each on 4 vCPUs (AMD EPYC, Intel Xeon).", "ωB97X-D3(BJ) relaxations and vibrations, and single points in four functionals, in PySCF (6 atoms): 1,873 s on 16 vCPUs (AMD EPYC).", "ωB97X-D3(BJ) relaxations and vibrations, and single points in four functionals, in PySCF, 2 runs (2 to 9 atoms): 8 to 112 s each on 4 vCPUs (AMD EPYC, Intel Xeon).", "ωB97X-D3(BJ) relaxations and vibrations, and single points in four functionals, in PySCF (13 atoms): 984 s on 8 vCPUs (AMD EPYC).", "search for a reaction's path, with the learned potential OrbMol-v2, 3 runs (15 atoms): 392 to 588 s each on 16 vCPUs (AMD EPYC, Intel Xeon).", "ωB97X-D3(BJ) saddle search and vibrations, and single points in four functionals, in PySCF (15 atoms): 3,204 s on 8 vCPUs (Intel Xeon).", "ωB97X-D3(BJ) relaxation of a complex, its vibrations, and single points in four functionals, in PySCF (15 atoms): 1,275 s on 8 vCPUs (AMD EPYC).", "CCSD(T) in a triple-zeta basis, and MP2 in that and a quadruple-zeta one, in PySCF (15 atoms): 5,457 s on 32 vCPUs (AMD EPYC).", "CCSD(T) in a triple-zeta basis, and MP2 in that and a quadruple-zeta one, in PySCF (6 atoms): 564 s on 8 vCPUs (AMD EPYC).", "CCSD(T) in a triple-zeta basis, and MP2 in that and a quadruple-zeta one, in PySCF, 2 runs (2 to 9 atoms): 4 to 73 s each on 4 vCPUs (AMD EPYC, Intel Xeon).", "CCSD(T) in a triple-zeta basis, and MP2 in that and a quadruple-zeta one, in PySCF (13 atoms): 2,525 s on 16 vCPUs (AMD EPYC)."]}